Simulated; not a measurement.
{"subject": "Segregation of Cd to the (11-21)[1-100] symmetric tilt boundary of Ti (hcp)", "series": ["Guests at the (11-21)[1-100] symmetric tilt boundary of Ti (hcp), in which the guest changes", "Cd at the grain boundaries of Ti (hcp), in which the boundary changes", "Cd at the (11-21)[1-100] symmetric tilt boundary of hcp metals, in which the host changes"], "method": "Plane-wave PAW r²SCAN, at a cutoff of 390 eV, with no spin–orbit coupling, zero-point energy or entropy. The periodic cell has 108 sites and one guest for every 0.74 nm² of the boundary, 9.0 Å from its images. Its size is fixed, and its second boundary, whose atoms are held, is 12.5 Å away. The learned potential PET-MAD proposed forms at the boundary from 19 starts. r²SCAN relaxed 6 of those forms, mostly the likeliest to be lowest. The perfect crystal, in a cell of 96 sites, was searched likewise. The starts had the guest both on sites and in holes, and an atom that it replaces goes to the perfect crystal. A guest beside a vacancy wasn't tried, and a large one may lie lower there. Relaxations ran to 0.015 eV/Å, looser than the program's default, on 6 k-points with a Gaussian smearing of 0.25 eV. Each energy is a single point on 33 k-points, at a smearing of 0.15 eV, with a search for lower electronic states, extrapolated to no smearing. In those the program solves a few k-points and interpolates to the rest, which isn't its default, and the search's trials take a coarser mesh. The other cells' meshes are about as dense. The other methods are such single points on r²SCAN's lowest structures, scaled to their own volume of Ti: PBEsol (330 eV, lengths × 0.9884) and RPBE (330 eV, lengths × 1.0113). Neighbours are an element's atoms up to 1.25 times as far as its nearest. A Bader charge is left out where the program warned that the basins are ill-defined. A segregation energy is a form's energy less that of the guest's lowest form in the perfect crystal, so a negative one means that the boundary binds it. Whether the guest would dissolve or precipitate isn't tested.", "known_errors": "In our tests on 14 cases in metals, twice the area moved the lowest segregation energy by 0.04 eV on average (6% of the mean size, and at most 0.20 eV), and the change in the work of separation by 0.05 eV on average (5% of the mean size, and at most 0.39 eV). Harder searches on other potentials found a form over 0.05 eV lower, in the bulk or at the boundary, in none of 40 random cases, and on the faces in 1 of 40.", "lab_check": "This sort missed its lab check, of segregation energies in metals. Differences between guests' enthalpies in one metal were off by 0.43 eV, or 139% of their measured size. The median of three of our higher-energy boundaries stood for a polycrystal. Ours is the lowest site's energy at 0 K, while a measurement is made hot, and averages over many sites.", "clean_boundary": {"method": "r²SCAN", "crystal": "hcp", "disorientation_deg": 35.11, "energy_J_m2": 0.288, "excess_volume_A": -0.05, "work_of_separation_J_m2": 3.92, "roomiest_hole_radius_A": 2.02, "roomiest_hole_radius_in_the_bulk_A": 2.05, "repeat_in_coincidence_cells": 1, "found_by": "A search of 12,487 trials on interatomic potentials, ranked by the learned PET-MAD, varied the grains' slide, the boundary's number of atoms and its repeat, at the crystal's composition. r²SCAN relaxed the lowest candidates, and this is the lowest of those that ended soundly, or the simplest that ties with it."}, "in_the_perfect_crystal": [{"form": "in place of Ti", "r²SCAN": {"site_without_the_guest": {"neighbours": "12 Ti at a mean 2.91 Å", "Voronoi_volume_A3": 17.3}, "guest_to_neighbours_A": {"Ti": [2.91, 2.91, 2.91, 2.91, 2.91, 2.91, 2.96, 2.96, 2.96, 2.96, 2.96, 2.96]}, "guest_Voronoi_volume_A3": 17.8, "largest_move_of_the_host_A": 0.05}}], "at_the_boundary": [{"form": "in place of Ti, 0.9 Å from the plane", "such_places_per_nm2": 8.08, "r²SCAN": {"site_without_the_guest": {"neighbours": "13 Ti at a mean 2.98 Å", "Voronoi_volume_A3": 17.4}, "guest_to_neighbours_A": {"Ti": [2.8, 2.82, 2.84, 2.88, 2.9, 2.91, 2.96, 3.04, 3.05, 3.07, 3.07, 3.25, 3.45]}, "guest_Voronoi_volume_A3": 18.1, "largest_move_of_the_host_A": 0.34, "segregation_energy_eV": -0.04}}, {"form": "in place of Ti, 1.8 Å from the plane", "such_places_per_nm2": 8.08, "r²SCAN": {"site_without_the_guest": {"neighbours": "12 Ti at a mean 2.92 Å", "Voronoi_volume_A3": 17.3}, "guest_to_neighbours_A": {"Ti": [2.81, 2.82, 2.83, 2.85, 2.9, 2.94, 2.98, 2.98, 3.0, 3.05, 3.09, 3.12]}, "guest_Voronoi_volume_A3": 18.0, "largest_move_of_the_host_A": 0.28, "segregation_energy_eV": -0.04}}, {"form": "in place of Ti, 2.4 Å from the plane", "such_places_per_nm2": 8.08, "r²SCAN": {"site_without_the_guest": {"neighbours": "12 Ti at a mean 2.93 Å", "Voronoi_volume_A3": 17.5}, "guest_to_neighbours_A": {"Ti": [2.87, 2.87, 2.87, 2.9, 2.92, 2.95, 2.95, 2.96, 2.96, 2.96, 2.97, 3.08]}, "guest_Voronoi_volume_A3": 17.9, "largest_move_of_the_host_A": 0.24, "segregation_energy_eV": 0.0}}, {"form": "in place of Ti, 3.2 Å from the plane (the roomiest site)", "such_places_per_nm2": 8.08, "r²SCAN": {"site_without_the_guest": {"neighbours": "12 Ti at a mean 2.92 Å", "Voronoi_volume_A3": 17.5}, "guest_to_neighbours_A": {"Ti": [2.87, 2.89, 2.9, 2.91, 2.92, 2.95, 2.96, 2.96, 2.96, 2.97, 3.0, 3.09]}, "guest_Voronoi_volume_A3": 18.1, "largest_move_of_the_host_A": 0.12, "segregation_energy_eV": 0.01}}, {"form": "in place of Ti, 0.2 Å from the plane (the tightest site)", "such_places_per_nm2": 8.08, "r²SCAN": {"site_without_the_guest": {"neighbours": "12 Ti at a mean 2.89 Å", "Voronoi_volume_A3": 16.7}, "guest_to_neighbours_A": {"Ti": [2.81, 2.81, 2.86, 2.88, 2.89, 2.89, 2.9, 2.93, 3.01, 3.06, 3.08, 3.16]}, "guest_Voronoi_volume_A3": 17.8, "largest_move_of_the_host_A": 0.33, "segregation_energy_eV": 0.08}}, {"form": "in place of Ti, 3.9 Å from the plane", "such_places_per_nm2": 8.08, "r²SCAN": {"site_without_the_guest": {"neighbours": "12 Ti at a mean 2.90 Å", "Voronoi_volume_A3": 17.0}, "guest_to_neighbours_A": {"Ti": [2.79, 2.85, 2.85, 2.88, 2.89, 2.9, 2.93, 2.93, 2.94, 2.94, 3.01, 3.11]}, "guest_Voronoi_volume_A3": 17.4, "largest_move_of_the_host_A": 0.08, "segregation_energy_eV": 0.13}}], "lowest_form": {"segregation_energy_eV": {"r²SCAN": -0.04, "PBEsol": -0.13, "RPBE": -0.19}, "agreement": "In PBEsol and RPBE the boundary binds the guest. In r²SCAN the value is within 0.05 eV of zero. They span 0.15 eV, or 79% of the largest."}, "cohesion": {"method": "The cell is parted at the weakest cut that was found for the clean boundary (others may be as weak) by 13 Å of vacuum, with a dipole correction, and relaxed. The change in the work of separation is the guest's energy on the faces less that in its lowest form at the boundary (Rice and Wang's measure), so a positive one strengthens it and a negative one embrittles it. This is ideal brittle parting, with no plasticity, and it matters only as far as the guest gathers there. r²SCAN relaxed 3 of the potential's forms on the faces.", "lab_check": "This sort passed its lab check, of the sign of a guest's effect on cohesion in metals. Most of those measurements are loose, and the size of the change is unchecked.", "doubts": ["Some of these results are doubtful; see the notes after them."], "with_the_guest_in_its_lowest_form_on_or_just_under_either_face": {"form": "added, 0.9 Å beyond the outermost plane of a face", "r²SCAN": {"guest_to_neighbours_A": {"Ti": [2.75, 2.99, 3.01, 3.06, 3.07, 3.09]}, "largest_move_of_the_host_A": 0.25, "change_in_work_function_eV": 0.2, "segregation_energy_eV": -1.17}, "change_in_work_of_separation_eV_per_guest": {"r²SCAN": -1.14, "PBEsol": -0.91, "RPBE": -1.0}, "at_this_coverage": {"r²SCAN": {"J_m2": -0.25, "percent_of_the_clean_work": -6.3}}, "agreement": "The methods agree on the sign. In r²SCAN, PBEsol and RPBE it lowers the work of separation of the boundary. They span 0.23 eV, or 20% of the largest."}, "with_the_guest_left_where_that_cut_finds_it": {"form": "in place of Ti, 0.3 Å beyond the outermost plane of a face", "r²SCAN": {"site_without_the_guest": {"neighbours": "6 Ti at a mean 2.85 Å"}, "guest_to_neighbours_A": {"Ti": [2.81, 2.96, 3.02, 3.05, 3.06, 3.08]}, "largest_move_of_the_host_A": 0.21, "change_in_work_function_eV": 0.17, "segregation_energy_eV": -1.12}, "change_in_work_of_separation_eV_per_guest": {"r²SCAN": -1.09, "PBEsol": -0.9, "RPBE": -1.0}, "at_this_coverage": {"r²SCAN": {"J_m2": -0.24, "percent_of_the_clean_work": -6.0}}, "agreement": "The methods agree on the sign. In r²SCAN, PBEsol and RPBE it lowers the work of this parting, which isn't the easiest. They span 0.19 eV, or 17% of the largest."}, "notes_on_the_results": {"doubts": ["In r²SCAN, PBEsol and RPBE, on the faces, the cell without the guest is magnetic, which may be an artefact."]}}, "structure": {"about": "The lowest form at the boundary, relaxed in r²SCAN, in Å, from the guest outwards. The boundary is normal to z.", "cell": [[7.627, 4.865, 0.0], [-7.627, 4.865, 0.0], [0.0, 0.0, 25.095]], "atoms": "Cd 0.00 0.00 0.00; Ti 2.46 0.23 1.31; Ti -0.31 -0.13 2.80; Ti -1.47 -2.33 0.69; Ti -1.66 2.19 -0.85; Ti -2.44 -0.57 -1.47; Ti 0.98 1.67 -2.17; Ti 0.84 -2.72 -0.82; Ti 0.01 -0.96 -2.88; Ti 1.25 2.68 0.74; Ti -2.73 0.21 1.39; Ti 2.67 -0.57 -1.41; Ti 1.21 -2.33 1.93; Ti -1.28 2.55 1.94; Ti -1.62 1.28 -3.54; Ti 3.48 2.22 -0.80; Ti -1.58 -3.24 -2.19; Ti 1.43 1.98 3.45; Ti 3.76 -2.20 0.77; Ti 0.11 4.24 -1.42; Ti -1.10 -2.88 3.41; Ti 2.24 -0.75 4.09; Ti -0.08 -4.62 1.27; Ti -4.10 1.66 -2.18; Ti -3.89 -2.31 1.98; Ti 5.05 0.03 -0.02; Ti -2.85 -0.75 4.14; Ti 3.47 1.28 -3.50; Ti 0.87 0.85 -4.95; Ti -2.51 -1.35 -4.23; Ti 2.57 -1.35 -4.21; Ti 0.94 -3.60 -3.50; Ti -5.12 0.11 -0.03; Ti -1.21 1.52 4.86; Ti -3.64 1.98 3.45; Ti 0.04 3.52 -4.22; Ti 4.80 -0.15 2.75; Ti -0.31 -1.12 5.50; Ti -0.30 4.13 4.12; Ti -5.05 -0.94 -2.86; Ti 0.10 -1.87 -5.62; Ti 5.12 -0.95 -2.90; Ti 1.34 -3.35 4.85; Ti -5.38 -0.13 2.75; Ti 3.88 1.50 4.86; Ti 1.35 1.11 6.19; Ti -4.22 0.86 -4.95; Ti -1.59 0.34 -6.38; Ti -2.45 2.99 -5.63; Ti 2.64 2.99 -5.62; Ti 3.49 0.34 -6.36; Ti -3.74 1.11 6.20; Ti -1.20 -3.75 6.18; Ti 4.78 -1.12 5.52; Ti 2.19 -1.54 6.91; Ti 0.04 2.58 -7.08; Ti -2.90 -1.54 6.92; Ti -0.35 3.33 6.91; Ti -1.14 0.60 7.60; Ti 0.97 -0.04 -7.66; Ti -5.38 -1.12 5.50; Ti 5.96 0.86 -4.96; Ti -2.51 -2.28 -7.09; Ti 2.58 -2.28 -7.08; Ti 3.94 0.60 7.61; Ti -0.31 -2.07 8.34; Ti -4.11 -0.04 -7.66; Ti 0.01 -2.61 -8.40; Ti -2.53 2.25 -8.41; Ti 2.56 2.26 -8.40; Ti 2.23 2.80 8.34; Ti 1.33 0.16 9.05; Ti -6.68 0.34 -6.37; Ti -2.85 2.80 8.35; Ti -1.72 -0.42 -9.13; Ti 3.36 -0.42 -9.13; Ti 6.06 -0.04 -7.66; Ti -3.76 0.17 9.06; Ti -6.23 0.60 7.60; Ti 0.20 1.57 -9.77; Ti -0.28 2.41 9.64; Ti 2.26 -2.46 9.64; Ti -2.83 -2.46 9.64; Ti -1.24 -0.17 10.37; Ti -2.34 -3.30 -9.77; Ti 1.10 -1.22 -10.63; Ti -4.89 1.57 -9.77; Ti 3.84 -0.17 10.38; Ti 6.41 0.17 9.05; Ti -1.44 3.65 -10.63; Ti -6.81 -0.41 -9.13; Ti -3.98 -1.21 -10.63; Ti -0.44 -2.84 11.10; Ti 2.10 2.02 11.10; Ti 2.38 1.08 -11.38; Ti -2.98 2.02 11.10; Ti -2.70 1.08 -11.38; Ti 1.47 -0.86 11.74; Ti -1.43 -1.36 -11.75; Ti -0.16 -3.79 -11.38; Ti -6.33 -0.17 10.37; Ti 1.11 3.51 -11.75; Ti -3.61 -0.86 11.74; Ti 3.65 -1.36 -11.75; Ti -1.07 4.00 11.74; Ti -0.17 1.22 -12.50; Ti 4.92 1.22 -12.50; Ti -5.25 1.22 -12.50"}, "run_times": ["relaxations with the learned potential PET-MAD, which propose the guest's sites, 3 runs (96 to 108 atoms): 128 to 144 s each on 16 vCPUs (AMD EPYC, Intel Xeon).", "r²SCAN relaxation, 12 runs (96 to 108 atoms): 111 to 1,156 s each on 8 vCPUs (AMD EPYC, Intel Xeon).", "r²SCAN single point, with a search for lower electronic states, in the DFT code, 6 runs (96 to 108 atoms): 746 to 6,004 s each on 8 vCPUs (AMD EPYC, Intel Xeon).", "PBEsol stresses of the perfect crystal, for its lattice, in the DFT code (2 atoms): 13 s on 16 vCPUs (AMD EPYC).", "PBEsol single point, with a search for lower electronic states, in the DFT code, 3 runs (96 to 108 atoms): 437 to 598 s each on 8 vCPUs (AMD EPYC).", "RPBE stresses of the perfect crystal, for its lattice, in the DFT code (2 atoms): 15 s on 16 vCPUs (AMD EPYC).", "RPBE single point, with a search for lower electronic states, in the DFT code, 3 runs (96 to 108 atoms): 410 to 790 s each on 8 vCPUs (AMD EPYC).", "r²SCAN single point, with a search for lower electronic states, in the DFT code, in which at least one calculation stopped for want of memory, 3 runs (108 atoms): 7,200 to 16,812 s each on 8 vCPUs (Intel Xeon).", "r²SCAN single point, with a search for lower electronic states, in the DFT code, 6 runs (108 to 109 atoms): 91 to 272 s each on one H100.", "PBEsol single point, with a search for lower electronic states, in the DFT code, 3 runs (108 to 109 atoms): 19 to 78 s each on one H100.", "RPBE single point, with a search for lower electronic states, in the DFT code, 3 runs (108 to 109 atoms): 24 to 59 s each on one H100.", "r²SCAN relaxation, in which at least one calculation stopped for want of memory, 6 runs: 441 to 1,397 s each on 8 vCPUs (AMD EPYC, Intel Xeon).", "r²SCAN relaxation (108 atoms): 36 s on one H200.", "r²SCAN relaxation, 5 runs (108 to 109 atoms): 33 to 62 s each on one H100.", "r²SCAN single point, with a search for lower electronic states, in the DFT code (108 atoms): 122 s on one H200.", "PBEsol single point, with a search for lower electronic states, in the DFT code (108 atoms): 31 s on one H200.", "RPBE single point, with a search for lower electronic states, in the DFT code (108 atoms): 46 s on one H200."]}